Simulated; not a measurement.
{"material": "P6₃/mmc K₃Bi(10-11) on Fm-3m NiO(100)", "family": "junctions of semiconductors and insulators", "design": {"substrate": "NiO", "film": "K3Bi", "fit": 1}, "method": "One abrupt interface between two stoichiometric slabs in vacuum, at 0 K, with the film strained to the substrate. Indices are on the axes of each space group's standard setting. Each crystal was relaxed beforehand in r²SCAN+rVV10 in VASP. The learned potential PET-MAD ranked its faces and endings, and with D3 chose the arrangement, and but for magnetic metals and some other magnets set the film's thinning and inner displacements and each slab's far face, which DFT holds as they are. r²SCAN+rVV10 in our DFT code (PAW, 480 eV, dipole correction) relaxed up to 6 Å on each side of the interface, and the same atoms of each slab alone, for up to three pairs of endings. The values are those of the pair with the highest work of separation less the cost of its two cuts, which is the potential's less what the bare slabs gain in DFT. Band edges are those of the unstrained bulk crystals in HSE06, plus any spin–orbit shift, lined up by the atoms' potentials in each slab's middle, and followed to the interface along any field there. The spin–orbit shifts of K₃Bi are HSE06's own, on that build. They're how far the whole zone's edges move, against the mean potential, when the coupling is turned on.", "check_against_measurements": {"summary": "The valence offsets were compared with published measurements on 103 pairs, whatever face was measured, and the conduction offsets on 40, many of them derived from measured gaps. They were 0.91 and 0.93 eV off (root mean square). Half of the valence offsets were within 0.38 eV, but 19 missed by over 1 eV, and the worst by 3.9 eV. Sorted afterwards, those with a face that is said to be made neutral by a partly filled plane, or with a warning of a field, did no better than predicting no change, and those with a gap of over 6 eV were about 1.2 eV off. The work and the dipole are unchecked. About a fifth of the library was added after this comparison: most of its magnets, ordered alloys and semimetals, every crystal of over 24 atoms, and those with Pr, Nd or a noble gas.", "properties": {"valence offset": {"bar": "missed, with a mean error in a change of 0.92 eV, against a bar of 0.35 and 1.76 for predicting no change", "least_change_taken_as_resolved": "0.95 eV"}, "conduction offset": {"bar": "missed, with a mean error in a change of 0.70 eV, against a bar of 0.35 and 1.42 for predicting no change", "least_change_taken_as_resolved": "0.95 eV"}}}, "known_limit": "Our DFT code often warns that a k-mesh, which is shifted off Γ, lacks the crystal's symmetry. For 107 bulk crystals with that warning, the HSE06 gaps were within 0.1 eV of VASP's. Its effect on the slabs is untested.", "warnings": ["HSE06 can miss a magnet's gap by over 1 eV. It makes those of iron(III)'s and chromium(III)'s oxides too wide, and those of manganese(II)'s compounds too narrow.", "Nothing tests how far the two crystals would react in time, or whether this interface could be grown. Other faces, endings or oxygen contents can give very different values."], "caution": "Some of these results are doubtful; see the notes after them.", "substrate": {"formula": "NiO", "space_group": "Fm-3m", "lattice_lengths_A": [4.149, 4.149, 4.149], "face": "(100)", "cells_in_the_ending": 1, "outer_planes_before_relaxing": "Ni₂O₂, Ni₂O₂ at 2.1 Å", "on_the_relaxed_bare_face": "each element's outermost atom lies at a depth of 0.0 Å for O and 0.0 Å for Ni", "space_group_note": "The group is that without the spins. The cell was relaxed in a magnetic order of lower symmetry.", "hse06_gap_eV": 4.62, "r2scan_rvv10_gap_without_spin_orbit_coupling_eV": 2.4, "spin_orbit_coupling_included": false, "bare_ionisation_energy_eV": 6.06, "bare_electron_affinity_eV": 1.44}, "film": {"formula": "K3Bi", "space_group": "P6_3/mmc", "lattice_lengths_A": [6.129, 6.129, 10.856], "face": "(10-11)", "cells_in_the_ending": 1, "outer_planes_before_relaxing": "K, K₂ at 0.8 Å, Bi at 1.6 Å, Bi at 2.4 Å", "on_the_relaxed_bare_face": "each element's outermost atom lies at a depth of 0.0 Å for K and 1.4 Å for Bi", "note": "The lattice lengths are the unstrained crystal's, and the bare levels the strained film's.", "hse06_gap_eV": 0.06, "r2scan_rvv10_gap_without_spin_orbit_coupling_eV": 0.44, "spin_orbit_coupling_included": true, "bare_ionisation_energy_eV": 2.01, "bare_electron_affinity_eV": 1.95}, "fit": "1 cell of K₃Bi(10-11) on 4 of NiO(100), with [1-210] along [011], in 68.9 Å² and 184 atoms; the film is strained by −3.0% and −4.2% in the plane and +2.8% along its normal", "values": {"valence_offset_eV": 2.29, "conduction_offset_eV": -2.27, "work_of_separation_J_per_m2": 0.55, "shortest_distance_across_A": 2.66, "interface_dipole_eV": -1.76, "alignment": "straddling (type I), with the lower conduction edge in K₃Bi and the higher valence edge in K₃Bi"}, "standard_errors": {}, "definitions": {"valence_offset_eV": "The film's valence edge less the substrate's.", "conduction_offset_eV": "The film's conduction edge less the substrate's.", "work_of_separation_J_per_m2": "The energy to part the interface into two relaxed slabs, with the film still strained.", "shortest_distance_across_A": "The shortest distance between an atom of the substrate and one of the film.", "interface_dipole_eV": "How far joining raises the film's levels against the substrate's, from where a common vacuum level puts them."}, "search": ["the learned potential PET-MAD, with D3's dispersion, relaxed 32 placings of 2 pairs of endings, and has a work of separation of 0.23 J/m² for this one", "NiO ends, before relaxing and in one cell of its face, in Ni₂O₂, Ni₂O₂ at 2.1 Å", "K₃Bi ends, before relaxing and in one cell of its face, in K, K₂ at 0.8 Å, Bi at 1.6 Å, Bi at 2.4 Å", "the potential has no spin, and was given Mg in place of Ni"], "other_endings": ["in the same DFT with K₃Bi ending in K, K₂ at 1.6 Å, Bi at 2.4 Å, which ranks 0.05 J/m² behind: valence offset +2.56 eV, conduction offset −2.00 eV, dipole −1.60 eV and work of separation 0.51 J/m², with a bare ionisation energy of 1.90 eV for K₃Bi and K–O nearest across (its joined cell's furthest atom, of K, moved 1.59 Å; less sure, for a rearranged joined cell)"], "bonding": "shortest distance across 2.66 Å (K–O, the film's atom first); contacts within 1.17 times their covalent radii and 0.7 Å of both atoms' shortest: K–O 4.4 per nm² at 2.66–2.82 Å, K–Ni 8.7 per nm² at 3.09–3.23 Å", "magnetism": ["bulk NiO is antiferromagnetic, with 1.6 µB on Ni, which came lowest from 3 collinear starts in VASP's r²SCAN before it was relaxed, by 170 meV for each magnetic atom; longer and non-collinear orders weren't tried, and the real crystal's may differ", "in our DFT code's spheres, which differ from VASP's, its magnetic atoms nearest the interface have 1.5 µB on Ni, against 1.6 µB on Ni at the bare face; inside the slab they have 1.6 µB on Ni", "NiO's cells are counted as magnetic ones, and its slab's moments needn't cancel", "with spins started as in the bulk, the joined cell has 0.0 µB, and its parts 0.0"], "moments_of_the_structures_atoms_bohr_magnetons": [1.56, 0.06, -1.56, -0.06, 1.58, -0.03, -1.58, 0.03, 1.56, -0.0, -1.57, 0.0, 1.57, -0.0, -1.57, 0.0, 1.57, -0.0, -1.57, -0.0, 1.57, 0.0, -1.57, -0.0, 1.56, 0.0, -1.56, 0.0, 1.58, 0.06, -1.57, -0.04, 1.51, -0.07, -1.53, 0.05, 1.56, 0.06, -1.56, -0.06, 1.58, -0.03, -1.58, 0.03, 1.56, -0.0, -1.57, 0.0, 1.57, -0.0, -1.57, 0.0, 1.57, -0.0, -1.57, 0.0, 1.57, 0.0, -1.57, -0.0, 1.56, 0.0, -1.56, 0.0, 1.57, 0.06, -1.57, -0.04, 1.51, -0.07, -1.53, 0.05, 1.56, 0.06, -1.56, -0.06, 1.58, -0.03, -1.58, 0.03, 1.57, -0.0, -1.57, 0.0, 1.57, -0.0, -1.57, 0.0, 1.57, -0.0, -1.57, 0.0, 1.57, -0.0, -1.57, 0.0, 1.57, -0.01, -1.56, 0.0, 1.54, 0.02, -1.57, -0.01, 1.51, -0.03, -1.52, 0.07, 1.56, 0.06, -1.56, -0.06, 1.58, -0.03, -1.58, 0.03, 1.57, -0.0, -1.57, 0.0, 1.57, -0.0, -1.57, 0.0, 1.57, -0.0, -1.57, 0.0, 1.57, -0.0, -1.57, 0.0, 1.57, -0.01, -1.56, 0.0, 1.57, 0.02, -1.55, -0.01, 1.51, -0.02, -1.52, 0.07, 0.0, 0.0, 0.0, 0.0, -0.0, 0.0, -0.0, -0.0, -0.0, 0.0, 0.0, -0.0, 0.0, -0.0, -0.0, -0.0, 0.0, -0.0, -0.0, -0.0, -0.0, 0.0, -0.0, -0.0, -0.0, 0.0, 0.0, -0.0, -0.0, -0.0, -0.0, -0.0, 0.0, -0.0, -0.01, -0.02, -0.05, -0.0, 0.0, 0.0], "structure": {"cell_A": [[-5.873, 0.0, 0.0], [-2.936, -11.725, 0.0], [0.0, 0.0, 56.0]], "symbols": "Ni O Ni O Ni O Ni O Ni O Ni O Ni O Ni O Ni O Ni O Ni O Ni O Ni O Ni O Ni O Ni O Ni O Ni O Ni O Ni O Ni O Ni O Ni O Ni O Ni O Ni O Ni O Ni O Ni O Ni O Ni O Ni O Ni O Ni O Ni O Ni O Ni O Ni O Ni O Ni O Ni O Ni O Ni O Ni O Ni O Ni O Ni O Ni O Ni O Ni O Ni O Ni O Ni O Ni O Ni O Ni O Ni O Ni O Ni O Ni O Ni O Ni O Ni O Ni O Ni O Ni O Ni O Ni O Ni O Ni O Ni O Ni O K K K Bi Bi K K K K K K Bi Bi K K K K K K Bi Bi K K K K K K Bi Bi K K K K K K Bi Bi K K K", "substrate_atoms": 144, "positions_from_the_learned_potential_A": [[-5.88, -0.02, 6.94], [-4.41, -4.42, 6.92], [-5.88, -2.96, 6.94], [-4.41, -1.49, 6.92], [-4.41, -4.42, 9.03], [-5.88, -2.96, 9.06], [-4.41, -1.49, 9.03], [-5.87, -0.02, 9.05], [-5.87, -2.96, 11.14], [-4.41, -1.49, 11.16], [-5.87, -0.02, 11.14], [-4.41, -4.42, 11.16], [-4.4, -1.49, 13.25], [-5.87, -0.03, 13.25], [-4.4, -4.42, 13.25], [-5.87, -2.96, 13.25], [-5.87, -0.02, 15.32], [-4.4, -4.42, 15.32], [-5.87, -2.95, 15.32], [-4.4, -1.49, 15.32], [-4.4, -4.41, 17.4], [-5.87, -2.95, 17.4], [-4.4, -1.48, 17.4], [-5.87, -0.02, 17.4], [-5.87, -2.95, 19.49], [-4.4, -1.48, 19.5], [-5.87, -0.01, 19.5], [-4.4, -4.41, 19.49], [-4.4, -1.49, 21.58], [-5.86, -0.02, 21.59], [-4.4, -4.42, 21.6], [-5.87, -2.94, 21.6], [-5.84, -5.91, 23.7], [-4.4, -4.4, 23.73], [-5.89, -2.97, 23.7], [-4.4, -1.49, 23.79], [-2.94, -0.02, 6.94], [-1.47, -4.42, 6.92], [-2.94, -2.96, 6.94], [-1.47, -1.49, 6.92], [-1.47, -4.42, 9.03], [-2.94, -2.96, 9.06], [-1.47, -1.49, 9.03], [-2.94, -0.02, 9.05], [-2.94, -2.96, 11.14], [-1.47, -1.49, 11.16], [-2.94, -0.02, 11.14], [-1.47, -4.42, 11.16], [-1.47, -1.49, 13.25], [-2.94, -0.03, 13.25], [-1.47, -4.42, 13.25], [-2.94, -2.96, 13.25], [-2.94, -0.02, 15.32], [-1.47, -4.42, 15.32], [-2.94, -2.95, 15.32], [-1.47, -1.49, 15.32], [-1.47, -4.41, 17.4], [-2.94, -2.95, 17.4], [-1.47, -1.48, 17.4], [-2.94, -0.02, 17.4], [-2.93, -2.95, 19.49], [-1.47, -1.48, 19.49], [-2.94, -0.01, 19.5], [-1.47, -4.41, 19.49], [-1.47, -1.48, 21.59], [-2.94, -0.02, 21.59], [-1.47, -4.43, 21.6], [-2.93, -2.94, 21.6], [-2.96, -5.91, 23.7], [-1.46, -4.43, 23.76], [-2.91, -2.97, 23.7], [-1.46, -1.47, 23.72], [-5.88, -5.89, 6.94], [-4.41, -10.28, 6.92], [-5.88, -8.82, 6.94], [-4.41, -7.35, 6.92], [-4.41, -10.28, 9.03], [-5.88, -8.82, 9.06], [-4.41, -7.35, 9.03], [-5.87, -5.89, 9.05], [-5.87, -8.82, 11.14], [-4.41, -7.35, 11.16], [-5.87, -5.89, 11.14], [-4.41, -10.28, 11.16], [-4.4, -7.35, 13.25], [-5.87, -5.89, 13.25], [-4.4, -10.28, 13.25], [-5.87, -8.82, 13.25], [-5.87, -5.88, 15.32], [-4.4, -10.28, 15.32], [-5.87, -8.81, 15.32], [-4.4, -7.35, 15.32], [-4.4, -10.27, 17.4], [-5.87, -8.81, 17.4], [-4.4, -7.34, 17.4], [-5.87, -5.88, 17.4], [-5.88, -8.81, 19.5], [-4.4, -7.35, 19.49], [-5.87, -5.88, 19.5], [-4.4, -10.28, 19.5], [-4.4, -7.36, 21.6], [-5.88, -5.87, 21.59], [-4.4, -10.24, 21.62], [-5.88, -8.82, 21.6], [-2.94, -0.01, 23.63], [-4.4, -10.32, 23.77], [-5.85, -8.77, 23.88], [-4.4, -7.33, 23.59], [-2.94, -5.89, 6.94], [-7.34, -10.28, 6.92], [-2.94, -8.82, 6.94], [-7.34, -7.35, 6.92], [-7.34, -10.28, 9.03], [-2.94, -8.82, 9.06], [-7.34, -7.35, 9.03], [-2.94, -5.89, 9.05], [-2.94, -8.82, 11.14], [-7.34, -7.35, 11.16], [-2.94, -5.89, 11.14], [-7.34, -10.28, 11.16], [-7.34, -7.35, 13.25], [-2.94, -5.89, 13.25], [-7.34, -10.28, 13.25], [-2.94, -8.82, 13.25], [-2.94, -5.88, 15.32], [-7.34, -10.28, 15.32], [-2.94, -8.81, 15.32], [-7.34, -7.35, 15.32], [-7.34, -10.27, 17.4], [-2.94, -8.81, 17.4], [-7.34, -7.34, 17.4], [-2.94, -5.88, 17.4], [-2.93, -8.81, 19.5], [-7.34, -7.34, 19.49], [-2.93, -5.88, 19.5], [-7.34, -10.28, 19.49], [-7.34, -7.36, 21.64], [-2.93, -5.87, 21.59], [-7.34, -10.24, 21.62], [-2.93, -8.82, 21.59], [-5.86, -0.01, 23.62], [-7.34, -10.29, 23.77], [-2.95, -8.77, 23.9], [-7.34, -7.32, 23.74], [-7.34, -8.38, 49.08], [-4.4, -4.88, 48.94], [-1.46, -1.41, 48.88], [-7.33, -11.49, 47.67], [-1.46, -5.15, 47.05], [-4.39, -2.74, 46.01], [-4.39, -10.54, 46.23], [-7.33, -8.35, 45.25], [-4.39, -6.03, 44.65], [-1.46, -3.66, 43.71], [-7.33, -11.5, 43.72], [-4.39, -9.18, 42.96], [-4.39, -2.9, 42.04], [-1.45, -0.58, 41.27], [-7.33, -8.41, 41.28], [-4.39, -6.08, 40.47], [-1.46, -3.74, 39.63], [-4.39, -1.4, 38.81], [-4.39, -9.23, 38.82], [-7.33, -6.92, 38.05], [-1.45, -0.64, 37.13], [-7.33, -10.04, 36.37], [-4.39, -6.15, 36.38], [-1.46, -3.82, 35.56], [-4.39, -1.48, 34.73], [-4.39, -10.87, 33.91], [-7.33, -6.97, 33.92], [-4.39, -4.65, 33.15], [-7.33, -10.1, 32.23], [-4.39, -7.78, 31.47], [-1.45, -3.89, 31.48], [-4.4, -1.62, 30.69], [-4.4, -11.02, 30.11], [-7.32, -8.72, 28.75], [-4.39, -4.76, 29.01], [-1.46, -2.41, 28.32], [-4.38, -7.71, 27.07], [-1.45, -5.62, 26.72], [-4.4, -1.82, 26.61], [-4.41, -11.0, 26.49]], "relaxed_positions_A": [[-5.88, -0.02, 6.94], [-4.41, -4.42, 6.92], [-5.88, -2.96, 6.94], [-4.41, -1.49, 6.92], [-4.41, -4.42, 9.03], [-5.88, -2.96, 9.06], [-4.41, -1.49, 9.03], [-5.87, -0.02, 9.05], [-5.87, -2.96, 11.14], [-4.41, -1.49, 11.16], [-5.87, -0.02, 11.14], [-4.41, -4.42, 11.16], [-4.4, -1.49, 13.25], [-5.87, -0.03, 13.25], [-4.4, -4.42, 13.25], [-5.87, -2.96, 13.25], [-5.87, -0.02, 15.32], [-4.4, -4.42, 15.32], [-5.87, -2.95, 15.32], [-4.4, -1.49, 15.32], [-4.4, -4.41, 17.4], [-5.87, -2.95, 17.4], [-4.4, -1.48, 17.4], [-5.87, -0.02, 17.4], [-5.87, -2.94, 19.47], [-4.4, -1.48, 19.47], [-5.87, -0.0, 19.47], [-4.4, -4.41, 19.47], [-4.4, -1.48, 21.55], [-5.87, -0.01, 21.54], [-4.4, -4.41, 21.55], [-5.87, -2.94, 21.55], [-5.83, -5.9, 23.6], [-4.4, -4.37, 23.62], [-5.9, -2.95, 23.58], [-4.4, -1.48, 23.65], [-2.94, -0.02, 6.94], [-1.47, -4.42, 6.92], [-2.94, -2.96, 6.94], [-1.47, -1.49, 6.92], [-1.47, -4.42, 9.03], [-2.94, -2.96, 9.06], [-1.47, -1.49, 9.03], [-2.94, -0.02, 9.05], [-2.94, -2.96, 11.14], [-1.47, -1.49, 11.16], [-2.94, -0.02, 11.14], [-1.47, -4.42, 11.16], [-1.47, -1.49, 13.25], [-2.94, -0.03, 13.25], [-1.47, -4.42, 13.25], [-2.94, -2.96, 13.25], [-2.94, -0.02, 15.32], [-1.47, -4.42, 15.32], [-2.94, -2.95, 15.32], [-1.47, -1.49, 15.32], [-1.47, -4.41, 17.4], [-2.94, -2.95, 17.4], [-1.47, -1.48, 17.4], [-2.94, -0.02, 17.4], [-2.94, -2.94, 19.47], [-1.47, -1.48, 19.47], [-2.94, -0.0, 19.47], [-1.47, -4.4, 19.47], [-1.47, -1.47, 21.55], [-2.94, -0.01, 21.54], [-1.47, -4.42, 21.56], [-2.93, -2.94, 21.55], [-2.98, -5.9, 23.6], [-1.47, -4.41, 23.66], [-2.91, -2.95, 23.58], [-1.47, -1.45, 23.61], [-5.88, -5.89, 6.94], [-4.41, -10.28, 6.92], [-5.88, -8.82, 6.94], [-4.41, -7.35, 6.92], [-4.41, -10.28, 9.03], [-5.88, -8.82, 9.06], [-4.41, -7.35, 9.03], [-5.87, -5.89, 9.05], [-5.87, -8.82, 11.14], [-4.41, -7.35, 11.16], [-5.87, -5.89, 11.14], [-4.41, -10.28, 11.16], [-4.4, -7.35, 13.25], [-5.87, -5.89, 13.25], [-4.4, -10.28, 13.25], [-5.87, -8.82, 13.25], [-5.87, -5.88, 15.32], [-4.4, -10.28, 15.32], [-5.87, -8.81, 15.32], [-4.4, -7.35, 15.32], [-4.4, -10.27, 17.4], [-5.87, -8.81, 17.4], [-4.4, -7.34, 17.4], [-5.87, -5.88, 17.4], [-5.88, -8.81, 19.48], [-4.4, -7.34, 19.46], [-5.87, -5.88, 19.47], [-4.4, -10.27, 19.48], [-4.4, -7.35, 21.52], [-5.88, -5.86, 21.54], [-4.4, -10.24, 21.58], [-5.88, -8.81, 21.57], [-2.96, 0.02, 23.55], [-4.4, -10.29, 23.64], [-5.85, -8.74, 23.76], [-4.4, -7.32, 23.49], [-2.94, -5.89, 6.94], [-7.34, -10.28, 6.92], [-2.94, -8.82, 6.94], [-7.34, -7.35, 6.92], [-7.34, -10.28, 9.03], [-2.94, -8.82, 9.06], [-7.34, -7.35, 9.03], [-2.94, -5.89, 9.05], [-2.94, -8.82, 11.14], [-7.34, -7.35, 11.16], [-2.94, -5.89, 11.14], [-7.34, -10.28, 11.16], [-7.34, -7.35, 13.25], [-2.94, -5.89, 13.25], [-7.34, -10.28, 13.25], [-2.94, -8.82, 13.25], [-2.94, -5.88, 15.32], [-7.34, -10.28, 15.32], [-2.94, -8.81, 15.32], [-7.34, -7.35, 15.32], [-7.34, -10.27, 17.4], [-2.94, -8.81, 17.4], [-7.34, -7.34, 17.4], [-2.94, -5.88, 17.4], [-2.93, -8.81, 19.48], [-7.34, -7.34, 19.48], [-2.93, -5.88, 19.47], [-7.34, -10.28, 19.48], [-7.34, -7.35, 21.58], [-2.93, -5.86, 21.54], [-7.34, -10.24, 21.59], [-2.93, -8.81, 21.56], [-5.85, 0.02, 23.55], [-7.34, -10.28, 23.67], [-2.96, -8.74, 23.76], [-7.34, -7.3, 23.63], [-7.34, -8.33, 49.01], [-4.39, -4.83, 48.88], [-1.45, -1.36, 48.81], [-7.32, -11.43, 47.61], [-1.46, -5.1, 46.98], [-4.39, -2.69, 45.95], [-4.39, -10.48, 46.16], [-7.32, -8.3, 45.18], [-4.39, -5.97, 44.58], [-1.45, -3.61, 43.64], [-7.33, -11.44, 43.66], [-4.39, -9.12, 42.89], [-4.39, -2.84, 41.97], [-1.45, -0.53, 41.21], [-7.33, -8.36, 41.22], [-4.39, -6.02, 40.4], [-1.45, -3.68, 39.56], [-4.39, -1.35, 38.74], [-4.39, -9.18, 38.75], [-7.33, -6.86, 37.99], [-1.45, -0.58, 37.07], [-7.33, -9.99, 36.3], [-4.39, -6.1, 36.31], [-1.45, -3.76, 35.5], [-4.39, -1.42, 34.66], [-4.39, -10.81, 33.84], [-7.33, -6.92, 33.85], [-4.39, -4.6, 33.08], [-7.33, -10.05, 32.16], [-4.39, -7.73, 31.4], [-1.45, -3.83, 31.41], [-4.39, -1.56, 30.55], [-4.39, -10.97, 30.01], [-7.32, -8.7, 28.48], [-4.39, -4.77, 28.88], [-1.46, -2.36, 28.27], [-4.39, -7.69, 26.73], [-1.46, -5.48, 26.27], [-4.39, -2.06, 26.3], [-4.4, -11.07, 26.19]], "largest_force_eV_per_A": 0.074}, "notes_on_the_results": {"warnings": ["Spin–orbit coupling may close or invert K₃Bi's gap, so its edges may be out by a few tenths of an eV.", "The comparison with measurements had no search of the whole zone, and took every spin–orbit shift from r²SCAN, so it doesn't test how the edges of K₃Bi are found here."]}, "run_times": ["structure search with the learned potential PET-MAD and D3 (184 atoms): 532 s on 16 vCPUs (AMD EPYC).", "r²SCAN+rVV10 potentials and edges of a bulk crystal in our DFT code, 2 runs (4 to 8 atoms): 7 to 8 s each on 16 vCPUs (AMD EPYC).", "HSE06 band edges of a bulk crystal in our DFT code, 2 runs (4 to 8 atoms): 9 to 17 s each on 16 vCPUs (AMD EPYC).", "r²SCAN+rVV10 relaxation of a slab in our DFT code, 2 runs (184 atoms): 2,488 to 3,350 s each on 60 vCPUs (AMD EPYC, Intel Xeon).", "r²SCAN+rVV10 single point of a slab in our DFT code, 2 runs (184 atoms): 324 to 439 s each on 60 vCPUs (AMD EPYC, Intel Xeon).", "r²SCAN+rVV10 relaxation of a slab in our DFT code, 2 runs (40 to 144 atoms): 49 to 674 s each on 16 vCPUs (Intel Xeon).", "r²SCAN+rVV10 single point of a slab in our DFT code, 2 runs (40 to 144 atoms): 32 to 216 s each on 16 vCPUs (AMD EPYC).", "r²SCAN+rVV10 relaxation of a slab in our DFT code (40 atoms): 119 s on 16 vCPUs (Intel Xeon).", "r²SCAN+rVV10 single point of a slab in our DFT code (40 atoms): 87 s on 16 vCPUs (AMD EPYC).", "HSE06 band edges of NiO, at listed points and over the zone, in our DFT code (4 atoms): 10 s on 16 vCPUs (AMD EPYC).", "HSE06 band edges of K₃Bi, at listed points and over the zone, in our DFT code (8 atoms): 13 s on 16 vCPUs (Intel Xeon).", "HSE06 band edges of K₃Bi over the zone, without and with spin–orbit coupling, each started from r²SCAN, in our DFT code (8 atoms): 55 s on 16 vCPUs (Intel Xeon)."]}